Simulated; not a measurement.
{"material": "P-4m2 Ga₂AsP(100) [zincblende (110)] on P-3m1 SrMg₂Bi₂(10-11)", "family": "junctions of semiconductors and insulators", "design": {"substrate": "SrMg2Bi2", "film": "Ga2AsP", "fit": 1}, "method": "One abrupt interface between two stoichiometric slabs in vacuum, at 0 K, with the film strained to the substrate. Indices are on the axes of each space group's standard setting. Each crystal was relaxed beforehand in r²SCAN+rVV10 in VASP. The learned potential PET-MAD ranked its faces and endings, and with D3 chose the arrangement, and but for magnetic metals and some other magnets set the film's thinning and inner displacements and each slab's far face, which DFT holds as they are. r²SCAN+rVV10 in our DFT code (PAW, 480 eV, dipole correction) relaxed up to 6 Å on each side of the interface, and the same atoms of each slab alone, for up to three pairs of endings. The values are those of the pair with the highest work of separation less the cost of its two cuts, which is the potential's less what the bare slabs gain in DFT. Band edges are those of the unstrained bulk crystals in HSE06, plus any spin–orbit shift, lined up by the atoms' potentials in each slab's middle, and followed to the interface along any field there. The spin–orbit shifts of SrMg₂Bi₂ are HSE06's own, on that build. They're how far the whole zone's edges move, against the mean potential, when the coupling is turned on. The spin–orbit shifts of Ga₂AsP are from r²SCAN in VASP.", "check_against_measurements": {"summary": "The valence offsets were compared with published measurements on 103 pairs, whatever face was measured, and the conduction offsets on 40, many of them derived from measured gaps. They were 0.91 and 0.93 eV off (root mean square). Half of the valence offsets were within 0.38 eV, but 19 missed by over 1 eV, and the worst by 3.9 eV. Sorted afterwards, those with a face that is said to be made neutral by a partly filled plane, or with a warning of a field, did no better than predicting no change, and those with a gap of over 6 eV were about 1.2 eV off. The work and the dipole are unchecked. About a fifth of the library was added after this comparison: most of its magnets, ordered alloys and semimetals, every crystal of over 24 atoms, and those with Pr, Nd or a noble gas.", "properties": {"valence offset": {"bar": "missed, with a mean error in a change of 0.92 eV, against a bar of 0.35 and 1.76 for predicting no change", "least_change_taken_as_resolved": "0.95 eV"}, "conduction offset": {"bar": "missed, with a mean error in a change of 0.70 eV, against a bar of 0.35 and 1.42 for predicting no change", "least_change_taken_as_resolved": "0.95 eV"}}}, "warnings": ["Under this face, Ga₂AsP's ordered cell has planes with unlike shares of As and P, where a random alloy's are alike. So its bare levels and the values belong to this ordering and ending, and needn't be the alloy's.", "Ga₂AsP is a small ordered cell, which stands for a crystal whose mixed atoms are usually disordered. Its gap and band edges may differ from a random one's by a few tenths of an eV.", "Nothing tests how far the two crystals would react in time, or whether this interface could be grown. Other faces, endings or oxygen contents can give very different values."], "caution": "Some of these results are doubtful; see the notes after them.", "substrate": {"formula": "SrMg2Bi2", "space_group": "P-3m1", "lattice_lengths_A": [4.796, 4.796, 7.939], "face": "(10-11)", "cells_in_the_ending": 1, "outer_planes_before_relaxing": "Mg, SrBi at 0.9 Å, Bi at 1.4 Å, Mg at 2.1 Å", "on_the_relaxed_bare_face": "each element's outermost atom lies at a depth of 0.0 Å for Mg, 0.3 Å for Bi and 0.8 Å for Sr", "hse06_gap_eV": 0.48, "r2scan_rvv10_gap_without_spin_orbit_coupling_eV": 1.14, "spin_orbit_coupling_included": true, "bare_ionisation_energy_eV": 3.32, "bare_electron_affinity_eV": 2.84}, "film": {"formula": "Ga2AsP", "space_group": "P-4m2", "lattice_lengths_A": [3.912, 3.912, 5.561], "face": "(100)", "cells_in_the_ending": 1, "outer_planes_before_relaxing": "GaP, GaAs at 2.0 Å", "on_the_relaxed_bare_face": "each element's outermost atom lies at a depth of 0.0 Å for P, 0.6 Å for Ga and 2.1 Å for As", "note": "The lattice lengths are the unstrained crystal's, and the bare levels the strained film's.", "hse06_gap_eV": 1.76, "r2scan_rvv10_gap_without_spin_orbit_coupling_eV": 1.45, "spin_orbit_coupling_included": true, "bare_ionisation_energy_eV": 5.39, "bare_electron_affinity_eV": 3.63}, "fit": "4 cells of Ga₂AsP(100) on 2 of SrMg₂Bi₂(10-11), with [02-1] along [2-1-1-3], in 85.9 Å² and 156 atoms; the film is strained by +3.7% and −4.7% in the plane and −0.4% along its normal", "values": {"valence_offset_eV": -1.02, "conduction_offset_eV": 0.26, "work_of_separation_J_per_m2": 0.61, "shortest_distance_across_A": 2.47, "interface_dipole_eV": 1.06, "alignment": "straddling (type I), with the lower conduction edge in SrMg₂Bi₂ and the higher valence edge in SrMg₂Bi₂"}, "standard_errors": {}, "definitions": {"valence_offset_eV": "The film's valence edge less the substrate's.", "conduction_offset_eV": "The film's conduction edge less the substrate's.", "work_of_separation_J_per_m2": "The energy to part the interface into two relaxed slabs, with the film still strained.", "shortest_distance_across_A": "The shortest distance between an atom of the substrate and one of the film.", "interface_dipole_eV": "How far joining raises the film's levels against the substrate's, from where a common vacuum level puts them."}, "search": ["the learned potential PET-MAD, with D3's dispersion, relaxed 32 placings of 2 pairs of endings, and has a work of separation of 0.62 J/m² for this one", "SrMg₂Bi₂ ends, before relaxing and in one cell of its face, in Mg, SrBi at 0.9 Å, Bi at 1.4 Å, Mg at 2.1 Å", "Ga₂AsP ends, before relaxing and in one cell of its face, in GaP, GaAs at 2.0 Å", "Ga₂AsP's indices are on its ordered cell's axes, and its (100) is the (110) face of its parent zincblende"], "other_endings": ["in the same DFT with Ga₂AsP ending in GaAs, GaP at 2.0 Å, which ranks 0.18 J/m² behind: valence offset −1.47 eV, conduction offset −0.19 eV, dipole +0.59 eV and work of separation 0.43 J/m², with a bare ionisation energy of 5.38 eV for Ga₂AsP and As–Mg nearest across (its joined cell's furthest atom, of Ga, moved 0.71 Å)"], "bonding": "shortest distance across 2.47 Å (P–Mg, the film's atom first); contacts within 1.17 times their covalent radii and 0.7 Å of both atoms' shortest: P–Mg 2.3 per nm² at 2.47–2.63 Å, Ga–Bi 3.5 per nm² at 2.97–3.01 Å, Ga–Mg 1.2 per nm² at 2.99 Å, P–Sr 3.5 per nm² at 3.18–3.50 Å, Ga–Sr 1.2 per nm² at 3.44 Å", "structure": {"cell_A": [[2.398, 8.96, 0.0], [-9.592, 0.0, 0.0], [0.0, 0.0, 57.6]], "symbols": "Mg Bi Sr Bi Mg Mg Bi Sr Bi Mg Mg Bi Sr Bi Mg Mg Bi Sr Bi Mg Mg Bi Sr Bi Mg Mg Bi Sr Bi Mg Mg Bi Sr Bi Mg Mg Bi Sr Bi Mg Mg Bi Sr Bi Mg Mg Bi Sr Bi Mg Mg Bi Sr Bi Mg Mg Bi Sr Bi Mg Ga As Ga P Ga As Ga P Ga As Ga P Ga As Ga P Ga As Ga P Ga As Ga P Ga As Ga P Ga As Ga P Ga As Ga P Ga As Ga P Ga As Ga P Ga As Ga P Ga As Ga P Ga As Ga P Ga As Ga P Ga As Ga P Ga As Ga P Ga As Ga P Ga As Ga P Ga As Ga P Ga As Ga P Ga As Ga P Ga As Ga P Ga As Ga P", "substrate_atoms": 60, "positions_from_the_learned_potential_A": [[-2.4, 4.41, 6.93], [-4.8, 5.91, 7.22], [-2.4, 8.33, 7.66], [-2.4, 1.74, 7.82], [-4.8, 3.17, 8.7], [-4.79, 6.27, 10.16], [-2.4, 7.78, 10.99], [-2.4, 1.26, 11.29], [-4.8, 3.68, 11.59], [-2.4, 5.18, 12.37], [-2.4, 8.22, 13.9], [-2.4, 0.76, 14.68], [-4.8, 3.18, 14.97], [-2.4, 5.61, 15.27], [-4.8, 7.1, 16.05], [-2.4, 1.19, 17.58], [-4.8, 2.68, 18.36], [-2.4, 5.11, 18.66], [-4.8, 7.54, 18.95], [-4.8, 0.07, 19.73], [-4.8, 3.12, 21.26], [-2.4, 4.61, 22.04], [-4.78, 7.07, 22.32], [-4.71, 0.46, 22.65], [-2.46, 2.08, 23.49], [-2.48, 5.19, 24.96], [-4.88, 6.8, 25.61], [-2.24, 8.7, 26.61], [-2.5, 2.64, 26.51], [-4.95, 4.2, 26.68], [-7.2, 4.41, 6.93], [-0.01, 5.91, 7.22], [-7.2, 8.33, 7.66], [-7.2, 1.74, 7.82], [-0.0, 3.17, 8.7], [0.0, 6.27, 10.16], [-7.19, 7.78, 10.99], [-7.19, 1.26, 11.29], [-0.0, 3.68, 11.59], [-7.19, 5.18, 12.37], [-7.19, 8.22, 13.9], [-7.19, 0.76, 14.68], [0.0, 3.18, 14.97], [-7.19, 5.61, 15.27], [0.0, 7.1, 16.05], [-7.19, 1.19, 17.58], [0.0, 2.68, 18.36], [-7.19, 5.11, 18.66], [-0.0, 7.54, 18.95], [0.0, 0.07, 19.73], [-0.0, 3.12, 21.26], [-7.19, 4.61, 22.04], [-0.01, 7.01, 22.4], [-0.08, 0.52, 22.67], [-7.14, 1.87, 23.21], [-7.12, 5.08, 24.86], [0.09, 6.26, 25.99], [-0.15, 0.07, 26.09], [-6.94, 2.21, 26.04], [0.23, 3.54, 27.04], [-6.63, 5.56, 49.9], [-2.29, 3.19, 50.67], [-3.12, 4.18, 48.56], [-5.49, 4.18, 48.4], [-6.38, 5.25, 46.46], [-2.22, 3.09, 46.52], [-3.13, 4.18, 44.55], [-5.5, 4.18, 44.55], [-6.37, 5.22, 42.6], [-2.2, 3.06, 42.6], [-3.13, 4.18, 40.65], [-5.5, 4.18, 40.65], [-6.37, 5.22, 38.7], [-2.2, 3.06, 38.7], [-3.13, 4.18, 36.75], [-5.5, 4.18, 36.75], [-6.37, 5.22, 34.81], [-2.2, 3.06, 34.81], [-3.16, 4.19, 32.87], [-5.51, 4.16, 32.89], [-6.39, 5.24, 30.99], [-2.2, 3.05, 30.96], [-3.14, 4.22, 29.07], [-5.49, 4.26, 29.09], [-3.63, 7.8, 49.9], [0.71, 5.43, 50.67], [-0.12, 6.42, 48.56], [-2.5, 6.42, 48.4], [-3.38, 7.49, 46.46], [0.78, 5.33, 46.52], [-0.13, 6.42, 44.55], [-2.5, 6.42, 44.55], [-3.38, 7.46, 42.6], [0.8, 5.3, 42.6], [-0.13, 6.42, 40.65], [-2.5, 6.42, 40.65], [-3.38, 7.46, 38.7], [0.8, 5.3, 38.7], [-0.13, 6.42, 36.75], [-2.5, 6.42, 36.75], [-3.38, 7.46, 34.81], [0.8, 5.3, 34.81], [-0.13, 6.41, 32.83], [-2.49, 6.42, 32.87], [-3.27, 7.4, 30.86], [0.8, 5.3, 30.85], [-0.21, 6.47, 28.93], [-2.53, 6.46, 28.85], [-0.04, 3.32, 49.9], [-5.28, 0.95, 50.67], [-6.12, 1.94, 48.56], [-8.49, 1.94, 48.4], [0.22, 3.01, 46.46], [-5.21, 0.85, 46.52], [-6.13, 1.94, 44.55], [-8.49, 1.94, 44.55], [0.22, 2.98, 42.6], [-5.2, 0.82, 42.6], [-6.13, 1.94, 40.65], [-8.49, 1.94, 40.65], [0.22, 2.98, 38.7], [-5.2, 0.82, 38.7], [-6.13, 1.94, 36.75], [-8.49, 1.94, 36.75], [0.22, 2.98, 34.81], [-5.2, 0.82, 34.81], [-6.09, 1.89, 32.8], [-8.46, 1.92, 32.92], [0.19, 3.0, 31.08], [-5.21, 0.79, 30.74], [-6.34, 2.13, 28.96], [-8.67, 2.05, 29.08], [-3.03, 1.08, 49.9], [-5.88, 7.67, 50.67], [-6.72, 8.66, 48.56], [0.5, 8.66, 48.4], [-2.78, 0.77, 46.46], [-5.81, 7.57, 46.52], [-6.73, 8.66, 44.55], [0.5, 8.66, 44.55], [-2.78, 0.74, 42.6], [-5.8, 7.54, 42.6], [-6.73, 8.66, 40.65], [0.5, 8.66, 40.65], [-2.78, 0.74, 38.7], [-5.8, 7.54, 38.7], [-6.73, 8.66, 36.75], [0.5, 8.66, 36.75], [-2.78, 0.74, 34.81], [-5.8, 7.54, 34.81], [-6.76, 8.67, 32.9], [0.47, 8.66, 32.84], [-2.78, 0.74, 30.86], [-5.72, 7.53, 30.99], [-6.96, 8.87, 29.49], [0.46, 8.69, 28.87]], "relaxed_positions_A": [[-2.4, 4.41, 6.93], [-4.8, 5.91, 7.22], [-2.4, 8.33, 7.66], [-2.4, 1.74, 7.82], [-4.8, 3.17, 8.7], [-4.79, 6.27, 10.16], [-2.4, 7.78, 10.99], [-2.4, 1.26, 11.29], [-4.8, 3.68, 11.59], [-2.4, 5.18, 12.37], [-2.4, 8.22, 13.9], [-2.4, 0.76, 14.68], [-4.8, 3.18, 14.97], [-2.4, 5.61, 15.27], [-4.8, 7.1, 16.05], [-2.4, 1.19, 17.58], [-4.8, 2.68, 18.36], [-2.4, 5.11, 18.66], [-4.8, 7.54, 18.95], [-4.8, 0.07, 19.73], [-4.8, 3.12, 21.26], [-2.4, 4.61, 22.04], [-4.78, 7.06, 22.31], [-4.71, 0.46, 22.65], [-2.45, 2.09, 23.48], [-2.47, 5.18, 24.96], [-4.88, 6.82, 25.61], [-2.24, 8.71, 26.63], [-2.51, 2.63, 26.54], [-4.96, 4.23, 26.68], [-7.2, 4.41, 6.93], [-0.01, 5.91, 7.22], [-7.2, 8.33, 7.66], [-7.2, 1.74, 7.82], [-0.0, 3.17, 8.7], [0.0, 6.27, 10.16], [-7.19, 7.78, 10.99], [-7.19, 1.26, 11.29], [0.0, 3.68, 11.59], [-7.19, 5.18, 12.37], [-7.19, 8.22, 13.9], [-7.19, 0.76, 14.68], [0.0, 3.18, 14.97], [-7.19, 5.61, 15.27], [0.0, 7.1, 16.05], [-7.19, 1.19, 17.58], [0.0, 2.68, 18.36], [-7.19, 5.11, 18.66], [0.0, 7.54, 18.95], [0.0, 0.07, 19.73], [0.0, 3.12, 21.26], [-7.19, 4.61, 22.04], [-0.01, 7.02, 22.36], [-0.07, 0.52, 22.68], [-7.14, 1.87, 23.21], [-7.12, 5.11, 24.86], [0.09, 6.31, 25.97], [-0.14, 0.07, 26.1], [-6.95, 2.23, 26.04], [0.22, 3.57, 27.04], [-6.63, 5.55, 49.91], [-2.28, 3.18, 50.68], [-3.12, 4.17, 48.57], [-5.49, 4.17, 48.41], [-6.38, 5.24, 46.47], [-2.21, 3.08, 46.53], [-3.13, 4.17, 44.56], [-5.49, 4.17, 44.56], [-6.37, 5.21, 42.61], [-2.2, 3.05, 42.61], [-3.13, 4.17, 40.66], [-5.49, 4.17, 40.66], [-6.37, 5.21, 38.71], [-2.2, 3.05, 38.71], [-3.13, 4.17, 36.76], [-5.49, 4.17, 36.76], [-6.37, 5.21, 34.82], [-2.2, 3.05, 34.82], [-3.16, 4.18, 32.88], [-5.51, 4.15, 32.9], [-6.38, 5.23, 30.99], [-2.2, 3.05, 30.95], [-3.12, 4.19, 29.03], [-5.47, 4.25, 29.1], [-3.63, 7.79, 49.91], [0.71, 5.42, 50.68], [-0.12, 6.41, 48.57], [-2.49, 6.41, 48.41], [-3.38, 7.48, 46.47], [0.78, 5.32, 46.53], [-0.13, 6.41, 44.56], [-2.49, 6.41, 44.56], [-3.37, 7.45, 42.61], [0.8, 5.29, 42.61], [-0.13, 6.41, 40.66], [-2.49, 6.41, 40.66], [-3.37, 7.45, 38.71], [0.8, 5.29, 38.71], [-0.13, 6.41, 36.76], [-2.49, 6.41, 36.76], [-3.37, 7.45, 34.82], [0.8, 5.29, 34.82], [-0.13, 6.4, 32.84], [-2.49, 6.41, 32.87], [-3.27, 7.39, 30.86], [0.8, 5.29, 30.85], [-0.21, 6.46, 28.92], [-2.53, 6.45, 28.84], [-0.03, 3.31, 49.91], [-5.28, 0.94, 50.68], [-6.12, 1.93, 48.57], [-8.49, 1.93, 48.41], [0.22, 3.0, 46.47], [-5.21, 0.84, 46.53], [-6.12, 1.93, 44.56], [-8.49, 1.93, 44.56], [0.22, 2.97, 42.61], [-5.2, 0.81, 42.61], [-6.12, 1.93, 40.66], [-8.49, 1.93, 40.66], [0.22, 2.97, 38.71], [-5.2, 0.81, 38.71], [-6.12, 1.93, 36.76], [-8.49, 1.93, 36.76], [0.22, 2.97, 34.82], [-5.2, 0.81, 34.82], [-6.1, 1.89, 32.8], [-8.46, 1.91, 32.93], [0.19, 2.98, 31.07], [-5.21, 0.78, 30.75], [-6.34, 2.13, 28.97], [-8.67, 2.04, 29.06], [-3.03, 1.07, 49.91], [-5.88, 7.66, 50.68], [-6.72, 8.65, 48.57], [0.5, 8.65, 48.41], [-2.78, 0.76, 46.47], [-5.81, 7.56, 46.53], [-6.72, 8.65, 44.56], [0.5, 8.65, 44.56], [-2.77, 0.73, 42.61], [-5.8, 7.53, 42.61], [-6.72, 8.65, 40.66], [0.5, 8.65, 40.66], [-2.77, 0.73, 38.71], [-5.8, 7.53, 38.71], [-6.72, 8.65, 36.76], [0.5, 8.65, 36.76], [-2.77, 0.73, 34.82], [-5.8, 7.53, 34.82], [-6.76, 8.66, 32.9], [0.47, 8.65, 32.85], [-2.77, 0.73, 30.87], [-5.72, 7.52, 30.99], [-6.97, 8.87, 29.51], [0.45, 8.68, 28.87]], "largest_force_eV_per_A": 0.027}, "notes_on_the_results": {"warnings": ["The comparison with measurements had no search of the whole zone, and took every spin–orbit shift from r²SCAN, so it doesn't test how the edges of SrMg₂Bi₂ are found here."]}, "run_times": ["structure search with the learned potential PET-MAD and D3 (156 atoms): 252 s on 16 vCPUs (Intel Xeon).", "r²SCAN+rVV10 potentials and edges of a bulk crystal in our DFT code, 2 runs (4 to 5 atoms): 5 to 7 s each on 16 vCPUs (AMD EPYC, Intel Xeon).", "HSE06 band edges of a bulk crystal in our DFT code, 2 runs (4 to 5 atoms): 6 to 10 s each on 16 vCPUs (AMD EPYC).", "r²SCAN+rVV10 relaxation of a slab in our DFT code, 5 runs (60 to 156 atoms): 53 to 422 s each on 16 vCPUs (AMD EPYC, Intel Xeon).", "r²SCAN+rVV10 single point of a slab in our DFT code, 5 runs (60 to 156 atoms): 39 to 405 s each on 16 vCPUs (AMD EPYC, Intel Xeon).", "HSE06 band edges of SrMg₂Bi₂, at listed points and over the zone, in our DFT code (5 atoms): 22 s on 16 vCPUs (Intel Xeon).", "HSE06 band edges of SrMg₂Bi₂ over the zone, without and with spin–orbit coupling, each started from r²SCAN, in our DFT code (5 atoms): 219 s on 16 vCPUs (Intel Xeon).", "HSE06 band edges of Ga₂AsP, at listed points and over the zone, in our DFT code (4 atoms): 11 s on 16 vCPUs (Intel Xeon)."]}